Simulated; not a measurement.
{"title": "Ordered monolayers of R–OH (R = phenyl) on bare Ir(111)", "method": "Plane-wave PAW DFT in VASP 6.6.1, at 0 K with no vibrations. rev-vdW-DF2 relaxed the structures, and r²SCAN+rVV10, optB88-vdW and BEEF-vdW are single points on those. The three vdW-DFs use VASP's recommended PAW datasets at 500 eV, and r²SCAN+rVV10 harder ones at 600 eV. The single points have real-space projectors, a dipole correction and on a metal a finer mesh of k-points than the relaxations. Smearing is Gaussian, of 0.15 eV on a metal and otherwise 0.03, and energies are extrapolated to none. At each density, rigid molecules with extended chains were packed from random starts, the learned potential PET-MAD-S with D3 relaxed and varied the best of those, and DFT relaxed the lowest few. The free molecule is the lowest of up to four conformers, with its chain extended. Further searches started with a ring lying flat on the face, and at each density also with an upright molecule beside it. That one was free to leave the face.", "known_errors": "This kind of calculation missed our marks against measured monolayers, each of which was compared at its measured density, or else at the one with the lowest energy per molecule. For 33 layers the change of work function was off by 0.5 to 0.6 eV (69 to 87%, by the functional), mostly too negative, which is about as poor as guessing one value. Only 8 of those were measured from a clean face, and there rev-vdW-DF2 was off by 0.4 eV (56%). The tilts of 22 were off by 23° (109%), mostly too large. The thicknesses of 13 were off by 18%, and the densities of 18 by 19%, both mostly too small. The energies are unchecked. A second, harder search of 55 random layers found a packing over 0.1 eV lower for 3 of them, by up to 0.3 eV (16%). It moved their changes of work function, which depend strongly on the packing, by about 0.14 eV (12%) on average, and by up to 1.6 eV. Finer k-points moved 16 layers' energies by at most 0.02 eV (0.3% on average). The layer is a perfect crystal with at most three molecules in its cell, on a flat face. So small a cell can space the heads unevenly, which overstates a layer's crowding. A real layer has disordered chains, domains and pinholes, and may rebuild the face, as thiolates do on Cu, Ag and Au by binding adatoms. The search started from the stated form of the head, with acidic protons free to move, so another form may be lower. No barrier to forming the layer, or to its falling apart, was calculated. The energies leave out the entropy that a gas loses on binding, and any solvent, so they don't by themselves say which density forms. ", "face": {"name": "bare Ir(111)", "made": "The slab was cut from the bulk crystal, with 4 atomic layers. The lowest 2 are held at the bulk's places. It keeps the lattice constants of r²SCAN+rVV10, and was relaxed again in each layer's own cell."}, "molecule": {"formula": "C₆H₆O", "smiles": "Oc1ccccc1", "R": "phenyl"}, "equation": "R–OH → RO* + ½ H₂", "notation": "* marks what is on the face, and a negative energy is downhill from the clean face and the gas. A tilt is from the face's normal, and the thickness runs from the clean face's highest atom to each molecule's highest, both other than H, and is averaged over the cell's molecules. The change of work function is that of the vacuum level over the face, against that under the slab.", "layers": [{"molecules_per_nm²": 5.24, "area_per_molecule_Å²": 19.1, "molecules_in_the_cell": 2, "k_points": "5×9", "energy_per_area_in_rev-vdW-DF2_eV_per_nm²": -1.1, "change_of_work_function_eV": {"rev-vdW-DF2": -1.55, "r²SCAN+rVV10": -1.47, "optB88-vdW": -1.49, "BEEF-vdW": -1.36}, "work_function_of_the_clean_slab_eV": {"rev-vdW-DF2": 5.78, "r²SCAN+rVV10": 5.64, "optB88-vdW": 5.77, "BEEF-vdW": 5.71}, "tilt_of_each_tail_degrees": [27, 54], "thickness_Å": 5.4, "each_molecule's_bonds_to_the_face_Å": ["O–Ir 2.04", "O–Ir 2.06, C–Ir 2.23"], "packings_relaxed_with_the_potential": 71, "DFT's_other_packings_above_it_eV_per_molecule": [0.13, 0.13]}, {"molecules_per_nm²": 4.49, "area_per_molecule_Å²": 22.3, "molecules_in_the_cell": 2, "k_points": "7×7", "energy_per_area_in_rev-vdW-DF2_eV_per_nm²": -1.9, "work_function_of_the_clean_slab_eV": {"rev-vdW-DF2": 5.79, "r²SCAN+rVV10": 5.64, "optB88-vdW": 5.78, "BEEF-vdW": 5.72}, "tilt_of_each_tail_degrees": [90, 74], "thickness_Å": 3.9, "each_molecule's_bonds_to_the_face_Å": ["C–Ir 2.16, C–Ir 2.18, C–Ir 2.18, O–Ir 2.19, C–Ir 2.34, C–Ir 2.61, C–Ir 2.65", "none"], "packings_relaxed_with_the_potential": 51, "DFT's_other_packings_above_it_eV_per_molecule": [0.12, 0.13, 0.14], "doubts": ["Some of these results are doubtful; see the notes after them."], "notes_on_the_results": {"doubts": ["Not every molecule has a bond to the face, going by distances.", "A ring has leant over, and binds the metal through its own carbons, so its values are unlike an upright layer's, which in BEEF-vdW is often the lower.", "A run with spin in rev-vdW-DF2, on the relaxations' k-points, kept 0.6 μB a cell, which the values leave out."]}}, {"molecules_per_nm²": 3.93, "area_per_molecule_Å²": 25.5, "molecules_in_the_cell": 2, "k_points": "6×6", "energy_per_area_in_rev-vdW-DF2_eV_per_nm²": -3.7, "change_of_work_function_eV": {"rev-vdW-DF2": -1.29, "r²SCAN+rVV10": -1.21, "optB88-vdW": -1.23, "BEEF-vdW": -1.09}, "work_function_of_the_clean_slab_eV": {"rev-vdW-DF2": 5.8, "r²SCAN+rVV10": 5.65, "optB88-vdW": 5.78, "BEEF-vdW": 5.73}, "tilt_of_each_tail_degrees": [87, 33], "thickness_Å": 3.9, "each_molecule's_bonds_to_the_face_Å": ["O–Ir 2.14, C–Ir 2.16, C–Ir 2.17, C–Ir 2.22, C–Ir 2.23, C–Ir 2.27, C–Ir 2.29", "O–Ir 2.05"], "packings_relaxed_with_the_potential": 62, "doubts": ["Some of these results are doubtful; see the notes after them."], "notes_on_the_results": {"doubts": ["A ring has leant over, and binds the metal through its own carbons, so its values are unlike an upright layer's, which in BEEF-vdW is often the lower."]}}], "between_the_densities": {"molecules_per_nm²_with_the_lowest_energy_per_molecule": {"rev-vdW-DF2": 3.93, "r²SCAN+rVV10": 3.93, "optB88-vdW": 3.93, "BEEF-vdW": 3.93}, "one_density_is_within_0.05_eV_of_the_lowest_in_every_method": true, "energy_of_each_added_molecule_eV": {"from 3.93 to 4.49 per nm²": {"rev-vdW-DF2": 3.2, "r²SCAN+rVV10": 3.6, "optB88-vdW": 2.7, "BEEF-vdW": 1.7}, "from 4.49 to 5.24 per nm²": {"rev-vdW-DF2": 1.1, "r²SCAN+rVV10": 0.9, "optB88-vdW": 0.4, "BEEF-vdW": 2.2}}, "note": "An added molecule's energy is a small difference between two layers, which magnifies their errors several times."}, "structure_of_one_layer": {"molecules_per_nm²": 3.93, "cell_Å": [[-6.777, -2.348, 0.0], [1.355, -7.043, 0.0], [0.0, 0.0, 30.0]], "atoms_Å": ["Ir 0.00 -3.13 1.00 held", "Ir -5.42 -6.26 3.21 held", "Ir -4.07 -7.04 5.40", "Ir -2.71 -7.81 7.56", "Ir -1.36 -0.78 1.00 held", "Ir 0.00 -1.57 3.21 held", "Ir -5.44 -4.68 5.45", "Ir -4.04 -5.47 7.58", "Ir -4.07 -5.48 1.00 held", "Ir -2.71 -6.26 3.21 held", "Ir -1.35 -7.04 5.41", "Ir -1.36 -0.81 7.72", "Ir -5.42 -3.13 1.00 held", "Ir -4.07 -3.91 3.21 held", "Ir -2.70 -4.68 5.44", "Ir -1.37 -5.50 7.64", "Ir -5.42 -7.83 1.00 held", "Ir -4.07 -8.61 3.21 held", "Ir -4.06 -2.36 5.45", "Ir -2.74 -3.15 7.73", "Ir -2.71 -3.13 1.00 held", "Ir -1.36 -3.91 3.21 held", "Ir -0.01 -4.69 5.41", "Ir -5.38 -7.80 7.60", "Ir -2.71 -7.83 1.00 held", "Ir -2.71 -1.57 3.21 held", "Ir -1.36 -2.35 5.49", "Ir 0.03 -3.15 7.66", "Ir -1.36 -5.48 1.00 held", "Ir 0.00 -6.26 3.21 held", "Ir 1.35 -7.04 5.42", "Ir -5.44 -3.09 7.73", "O 0.35 -3.68 9.70", "C 0.50 -5.01 9.66", "C 1.80 -5.64 9.73", "C 1.97 -7.12 9.78", "C 0.72 -7.88 9.82", "C -0.56 -7.25 9.79", "C -0.74 -5.80 9.69", "H 2.64 -5.02 10.06", "H 2.77 -7.48 10.44", "H 0.77 -8.91 10.16", "H -1.41 -7.85 10.14", "H -1.54 -5.37 10.31", "O -2.65 -2.96 9.76", "C -2.93 -3.71 10.83", "C -2.21 -3.43 12.02", "C -2.46 -4.15 13.18", "C -3.43 -5.17 13.20", "C -4.15 -5.44 12.04", "C -3.91 -4.72 10.86", "H -1.45 -2.65 12.00", "H -1.89 -3.93 14.08", "H -3.62 -5.73 14.12", "H -4.94 -6.20 12.05", "H -4.51 -4.92 9.97"]}, "run_times": ["rev-vdW-DF2 relaxation of a molecule in VASP, with the learned potential PET-MAD-S choosing the steps (13 atoms): 161 s on 32 vCPUs (AMD EPYC).", "single points of a molecule in VASP, in rev-vdW-DF2, optB88-vdW, BEEF-vdW (13 atoms): 359 s on 32 vCPUs (AMD EPYC).", "single points of a molecule in VASP, in r²SCAN+rVV10 (13 atoms): 249 s on 32 vCPUs (AMD EPYC).", "rev-vdW-DF2 relaxation of a molecule in VASP, with the learned potential PET-MAD-S choosing the steps (2 atoms): 160 s on 8 vCPUs (AMD EPYC).", "single points of a molecule in VASP, in rev-vdW-DF2, optB88-vdW, BEEF-vdW (2 atoms): 206 s on 8 vCPUs (AMD EPYC).", "single points of a molecule in VASP, in r²SCAN+rVV10 (2 atoms): 183 s on 8 vCPUs (AMD EPYC).", "search over packings with the learned potential PET-MAD-S and D3, 9 runs (48 to 56 atoms): 222 to 488 s each on 32 vCPUs (AMD EPYC, Intel Xeon).", "rev-vdW-DF2 relaxation in VASP, with the learned potential PET-MAD-S choosing the steps, 13 runs (24 to 48 atoms): 561 to 1,521 s each on 16 vCPUs (AMD EPYC, Intel Xeon).", "single points in VASP, in rev-vdW-DF2, optB88-vdW, BEEF-vdW, 7 runs (24 to 48 atoms): 1,215 to 2,985 s each on 16 vCPUs (AMD EPYC, Intel Xeon).", "single points in VASP, in r²SCAN+rVV10, 6 runs (24 to 56 atoms): 2,091 to 6,458 s each on 32 vCPUs (AMD EPYC, Intel Xeon).", "single points in VASP, in rev-vdW-DF2, with spin (48 atoms): 1,650 s on 16 vCPUs (Intel Xeon).", "rev-vdW-DF2 relaxation in VASP, with the learned potential PET-MAD-S choosing the steps, 8 runs (52 to 56 atoms): 799 to 2,042 s each on 32 vCPUs (AMD EPYC, Intel Xeon).", "single points in VASP, in rev-vdW-DF2, optB88-vdW, BEEF-vdW, 3 runs (52 to 56 atoms): 2,314 to 2,749 s each on 32 vCPUs (AMD EPYC, Intel Xeon).", "single points in VASP, in rev-vdW-DF2, with spin, 2 runs (52 to 56 atoms): 523 to 1,006 s each on 32 vCPUs (AMD EPYC, Intel Xeon)."]}